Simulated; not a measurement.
{"material": "P-3m1 CaZn₂P₂(0001) on Fm-3m MgO(100)", "family": "junctions of semiconductors and insulators", "design": {"substrate": "MgO", "film": "CaZn2P2", "fit": 1}, "method": "One abrupt interface between two stoichiometric slabs in vacuum, at 0 K, with the film strained to the substrate. Indices are on the axes of each space group's standard setting. Each crystal was relaxed beforehand in r²SCAN+rVV10 in VASP. The learned potential PET-MAD ranked its faces and endings, and with D3 chose the arrangement, and but for magnetic metals and some other magnets set the film's thinning and inner displacements and each slab's far face, which DFT holds as they are. r²SCAN+rVV10 in our DFT code (PAW, 480 eV, dipole correction) relaxed up to 6 Å on each side of the interface, and the same atoms of each slab alone, for up to three pairs of endings. The values are those of the pair with the highest work of separation less the cost of its two cuts, which is the potential's less what the bare slabs gain in DFT. Band edges are those of the unstrained bulk crystals in HSE06, plus any spin–orbit shift from r²SCAN in VASP, lined up by the atoms' potentials in each slab's middle, and followed to the interface along any field there.", "check_against_measurements": {"summary": "The valence offsets were compared with published measurements on 103 pairs, whatever face was measured, and the conduction offsets on 40, many of them derived from measured gaps. They were 0.91 and 0.93 eV off (root mean square). Half of the valence offsets were within 0.38 eV, but 19 missed by over 1 eV, and the worst by 3.9 eV. Sorted afterwards, those with a face that is said to be made neutral by a partly filled plane, or with a warning of a field, did no better than predicting no change, and those with a gap of over 6 eV were about 1.2 eV off. The work and the dipole are unchecked. About a fifth of the library was added after this comparison: most of its magnets, ordered alloys and semimetals, every crystal of over 24 atoms, and those with Pr, Nd or a noble gas.", "properties": {"valence offset": {"bar": "missed, with a mean error in a change of 0.92 eV, against a bar of 0.35 and 1.76 for predicting no change", "least_change_taken_as_resolved": "0.95 eV"}, "conduction offset": {"bar": "missed, with a mean error in a change of 0.70 eV, against a bar of 0.35 and 1.42 for predicting no change", "least_change_taken_as_resolved": "0.95 eV"}}}, "known_limit": "Our DFT code often warns that a k-mesh, which is shifted off Γ, lacks the crystal's symmetry. For 107 bulk crystals with that warning, the HSE06 gaps were within 0.1 eV of VASP's. Its effect on the slabs is untested.", "warnings": ["Nothing tests how far the two crystals would react in time, or whether this interface could be grown. Other faces, endings or oxygen contents can give very different values."], "substrate": {"formula": "MgO", "space_group": "Fm-3m", "lattice_lengths_A": [4.185, 4.185, 4.185], "face": "(100)", "cells_in_the_ending": 1, "outer_planes_before_relaxing": "MgO, MgO at 2.1 Å", "on_the_relaxed_bare_face": "each element's outermost atom lies at a depth of 0.0 Å for O and 0.0 Å for Mg", "hse06_gap_eV": 6.69, "r2scan_rvv10_gap_without_spin_orbit_coupling_eV": 5.78, "spin_orbit_coupling_included": false, "bare_ionisation_energy_eV": 6.3, "bare_electron_affinity_eV": -0.39}, "film": {"formula": "CaZn2P2", "space_group": "P-3m1", "lattice_lengths_A": [4.004, 4.004, 6.79], "face": "(0001)", "cells_in_the_ending": 1, "outer_planes_before_relaxing": "Zn, P at 0.7 Å, Ca at 2.5 Å", "on_the_relaxed_bare_face": "each element's outermost atom lies at a depth of 0.0 Å for Zn, 0.3 Å for P and 2.2 Å for Ca", "note": "The lattice lengths are the unstrained crystal's, and the bare levels the strained film's.", "hse06_gap_eV": 1.5, "r2scan_rvv10_gap_without_spin_orbit_coupling_eV": 1.08, "spin_orbit_coupling_included": true, "bare_ionisation_energy_eV": 4.95, "bare_electron_affinity_eV": 3.45}, "fit": "3 cells of CaZn₂P₂(0001) on 5 of MgO(100), with [11-20] along [001], in 43.8 Å² and 150 atoms; the film is strained by +4.5% and +0.6% in the plane and −1.3% along its normal", "values": {"valence_offset_eV": 2.47, "conduction_offset_eV": -2.73, "work_of_separation_J_per_m2": 0.58, "shortest_distance_across_A": 2.13, "interface_dipole_eV": 1.12, "alignment": "straddling (type I), with the lower conduction edge in CaZn₂P₂ and the higher valence edge in CaZn₂P₂"}, "standard_errors": {}, "definitions": {"valence_offset_eV": "The film's valence edge less the substrate's.", "conduction_offset_eV": "The film's conduction edge less the substrate's.", "work_of_separation_J_per_m2": "The energy to part the interface into two relaxed slabs, with the film still strained.", "shortest_distance_across_A": "The shortest distance between an atom of the substrate and one of the film.", "interface_dipole_eV": "How far joining raises the film's levels against the substrate's, from where a common vacuum level puts them."}, "search": ["the learned potential PET-MAD, with D3's dispersion, relaxed 32 placings, and has a work of separation of 0.70 J/m² for this one", "MgO ends, before relaxing and in one cell of its face, in MgO, MgO at 2.1 Å", "CaZn₂P₂ ends, before relaxing and in one cell of its face, in Zn, P at 0.7 Å, Ca at 2.5 Å"], "other_endings": [], "bonding": "shortest distance across 2.13 Å (Zn–O, the film's atom first); contacts within 1.17 times their covalent radii and 0.7 Å of both atoms' shortest: Zn–O 2.3 per nm² at 2.13 Å, Zn–Mg 4.6 per nm² at 3.00–3.06 Å", "structure": {"cell_A": [[2.959, 2.959, 0.0], [-8.877, 5.918, 0.0], [0.0, 0.0, 57.6]], "symbols": "Mg O Mg O Mg O Mg O Mg O Mg O Mg O Mg O Mg O Mg O Mg O Mg O Mg O Mg O Mg O Mg O Mg O Mg O Mg O Mg O Mg O Mg O Mg O Mg O Mg O Mg O Mg O Mg O Mg O Mg O Mg O Mg O Mg O Mg O Mg O Mg O Mg O Mg O Mg O Mg O Mg O Mg O Mg O Mg O Mg O Zn P Ca P Zn Zn P Ca P Zn Zn P Ca P Zn Zn P Ca P Zn Zn P Ca P Zn Zn P Ca P Zn Zn P Ca P Zn Zn P Ca P Zn Zn P Ca P Zn Zn P Ca P Zn Zn P Ca P Zn Zn P Ca P Zn", "substrate_atoms": 90, "positions_from_the_learned_potential_A": [[-5.92, 5.92, 6.81], [-4.44, 7.4, 6.8], [-4.44, 7.4, 8.9], [-5.92, 5.92, 8.92], [-5.92, 5.92, 10.99], [-4.44, 7.4, 11.01], [-4.44, 7.4, 13.09], [-8.88, 5.92, 13.09], [-5.92, 5.92, 15.19], [-4.44, 7.4, 15.19], [-4.44, 7.4, 17.28], [-2.96, 5.92, 17.28], [-5.92, 5.92, 19.4], [-4.44, 7.4, 19.37], [-4.44, 7.4, 21.54], [-5.93, 5.94, 21.49], [-5.86, 5.86, 23.74], [-4.42, 7.38, 23.61], [-2.96, 2.96, 6.81], [-1.48, 4.44, 6.8], [-1.48, 4.44, 8.9], [-2.96, 2.96, 8.92], [-2.96, 2.96, 10.99], [-1.48, 4.44, 11.01], [-1.48, 4.44, 13.09], [-2.96, 5.92, 13.09], [-2.96, 2.96, 15.19], [-1.48, 4.44, 15.19], [-1.48, 4.44, 17.28], [-0.0, 2.96, 17.28], [-2.96, 2.96, 19.36], [-1.48, 4.44, 19.34], [-1.48, 4.44, 21.42], [-2.96, 2.96, 21.4], [-2.97, 2.97, 23.47], [-1.47, 4.43, 23.44], [-2.96, 5.92, 6.81], [-4.44, 4.44, 6.8], [-4.44, 4.44, 8.9], [-2.96, 5.92, 8.92], [-2.96, 5.92, 10.99], [-4.44, 4.44, 11.01], [-4.44, 4.44, 13.09], [-5.92, 5.92, 13.09], [-2.96, 5.92, 15.19], [-4.44, 4.44, 15.19], [-4.44, 4.44, 17.28], [-2.96, 2.96, 17.28], [-2.97, 5.93, 19.38], [-4.45, 4.45, 19.35], [-4.45, 4.45, 21.46], [-2.97, 5.93, 21.43], [-2.92, 5.88, 23.52], [-4.41, 4.41, 23.51], [2.96, 2.96, 6.81], [1.48, 1.48, 6.8], [1.48, 1.48, 8.9], [2.96, 2.96, 8.92], [2.96, 2.96, 10.99], [1.48, 1.48, 11.01], [1.48, 1.48, 13.09], [0.0, 2.96, 13.09], [0.0, 0.0, 15.19], [1.48, 1.48, 15.19], [1.48, 1.48, 17.28], [-5.92, 5.92, 17.28], [-5.91, 8.87, 19.4], [-7.39, 7.4, 19.37], [-7.38, 7.39, 21.51], [-8.87, 5.92, 21.52], [-0.02, 0.03, 23.67], [1.46, 1.51, 23.79], [-0.0, 2.96, 6.81], [-1.48, 1.48, 6.8], [-1.48, 1.48, 8.9], [-0.0, 2.96, 8.92], [-0.0, 2.96, 10.99], [-1.48, 1.48, 11.01], [-1.48, 1.48, 13.09], [-2.96, 2.96, 13.09], [0.0, 2.96, 15.19], [-1.48, 1.48, 15.19], [-1.48, 1.48, 17.28], [2.96, 2.96, 17.28], [0.01, 2.95, 19.38], [-1.47, 1.47, 19.36], [-1.47, 1.48, 21.46], [0.03, 2.94, 21.44], [-0.04, 3.01, 23.54], [-1.5, 1.51, 23.51], [-5.75, 5.75, 50.8], [-3.46, 6.42, 50.48], [-5.09, 8.06, 48.59], [-5.75, 5.76, 46.85], [-3.46, 6.43, 46.17], [-5.75, 5.75, 44.36], [-3.45, 6.42, 43.68], [-5.1, 8.06, 41.92], [-5.75, 5.76, 40.15], [-3.46, 6.43, 39.47], [-5.75, 5.75, 37.66], [-3.45, 6.42, 36.98], [-5.1, 8.06, 35.21], [-5.75, 5.76, 33.45], [-3.46, 6.43, 32.77], [-5.75, 5.75, 30.96], [-3.46, 6.43, 30.27], [-5.14, 8.1, 28.55], [-5.78, 5.78, 26.66], [-3.5, 6.46, 26.41], [-1.8, 4.77, 50.8], [-2.47, 2.48, 50.48], [-4.1, 4.11, 48.59], [-1.8, 4.77, 46.85], [-2.48, 2.48, 46.17], [-1.8, 4.77, 44.36], [-2.47, 2.47, 43.68], [-4.11, 4.12, 41.92], [-1.81, 4.77, 40.15], [-2.48, 2.48, 39.47], [-1.8, 4.77, 37.66], [-2.47, 2.47, 36.98], [-4.11, 4.12, 35.21], [-1.81, 4.77, 33.45], [-2.48, 2.48, 32.77], [-1.8, 4.77, 30.96], [-2.47, 2.47, 30.26], [-4.13, 4.13, 28.58], [-1.83, 4.79, 26.7], [-2.46, 2.46, 26.45], [-0.82, 0.82, 50.8], [1.47, 1.49, 50.48], [-0.15, 3.13, 48.59], [-0.82, 0.82, 46.85], [1.47, 1.5, 46.17], [-0.82, 0.82, 44.36], [1.48, 1.49, 43.68], [-0.17, 3.13, 41.92], [-0.82, 0.83, 40.15], [1.47, 1.5, 39.47], [-0.82, 0.82, 37.66], [1.48, 1.49, 36.98], [-0.17, 3.13, 35.21], [-0.82, 0.83, 33.45], [1.47, 1.5, 32.77], [-0.82, 0.82, 30.96], [1.48, 1.49, 30.28], [-0.15, 3.1, 28.54], [-0.8, 0.8, 26.67], [1.45, 1.51, 26.01]], "relaxed_positions_A": [[-5.92, 5.92, 6.81], [-4.44, 7.4, 6.8], [-4.44, 7.4, 8.9], [-5.92, 5.92, 8.92], [-5.92, 5.92, 10.99], [-4.44, 7.4, 11.01], [-4.44, 7.4, 13.09], [-8.88, 5.92, 13.09], [-5.92, 5.92, 15.19], [-4.44, 7.4, 15.19], [-4.44, 7.4, 17.28], [-2.96, 5.92, 17.28], [-5.92, 5.92, 19.39], [-4.45, 7.41, 19.39], [-4.44, 7.4, 21.54], [-5.94, 5.94, 21.53], [-5.86, 5.86, 23.73], [-4.42, 7.38, 23.66], [-2.96, 2.96, 6.81], [-1.48, 4.44, 6.8], [-1.48, 4.44, 8.9], [-2.96, 2.96, 8.92], [-2.96, 2.96, 10.99], [-1.48, 4.44, 11.01], [-1.48, 4.44, 13.09], [-2.96, 5.92, 13.09], [-2.96, 2.96, 15.19], [-1.48, 4.44, 15.19], [-1.48, 4.44, 17.28], [0.0, 2.96, 17.28], [-2.96, 2.96, 19.36], [-1.48, 4.43, 19.36], [-1.48, 4.44, 21.43], [-2.96, 2.96, 21.41], [-2.97, 2.97, 23.47], [-1.48, 4.44, 23.46], [-2.96, 5.92, 6.81], [-4.44, 4.44, 6.8], [-4.44, 4.44, 8.9], [-2.96, 5.92, 8.92], [-2.96, 5.92, 10.99], [-4.44, 4.44, 11.01], [-4.44, 4.44, 13.09], [-5.92, 5.92, 13.09], [-2.96, 5.92, 15.19], [-4.44, 4.44, 15.19], [-4.44, 4.44, 17.28], [-2.96, 2.96, 17.28], [-2.97, 5.93, 19.37], [-4.45, 4.45, 19.37], [-4.45, 4.45, 21.46], [-2.97, 5.93, 21.45], [-2.92, 5.88, 23.52], [-4.41, 4.41, 23.54], [2.96, 2.96, 6.81], [1.48, 1.48, 6.8], [1.48, 1.48, 8.9], [2.96, 2.96, 8.92], [2.96, 2.96, 10.99], [1.48, 1.48, 11.01], [1.48, 1.48, 13.09], [0.0, 2.96, 13.09], [0.0, 0.0, 15.19], [1.48, 1.48, 15.19], [1.48, 1.48, 17.28], [-5.92, 5.92, 17.28], [-5.91, 8.87, 19.39], [-7.39, 7.39, 19.39], [-7.39, 7.39, 21.49], [-8.87, 5.91, 21.56], [-0.02, 0.02, 23.68], [1.46, 1.5, 23.87], [-0.0, 2.96, 6.81], [-1.48, 1.48, 6.8], [-1.48, 1.48, 8.9], [-0.0, 2.96, 8.92], [-0.0, 2.96, 10.99], [-1.48, 1.48, 11.01], [-1.48, 1.48, 13.09], [-2.96, 2.96, 13.09], [0.0, 2.96, 15.19], [-1.48, 1.48, 15.19], [-1.48, 1.48, 17.28], [2.96, 2.96, 17.28], [0.01, 2.95, 19.38], [-1.47, 1.47, 19.38], [-1.48, 1.48, 21.48], [0.03, 2.93, 21.47], [-0.05, 3.01, 23.57], [-1.51, 1.51, 23.55], [-5.76, 5.76, 50.85], [-3.47, 6.43, 50.53], [-5.09, 8.06, 48.64], [-5.76, 5.76, 46.9], [-3.47, 6.43, 46.22], [-5.75, 5.76, 44.41], [-3.46, 6.42, 43.73], [-5.11, 8.07, 41.96], [-5.76, 5.77, 40.2], [-3.47, 6.43, 39.52], [-5.75, 5.76, 37.7], [-3.46, 6.42, 37.03], [-5.11, 8.07, 35.26], [-5.76, 5.77, 33.5], [-3.47, 6.43, 32.82], [-5.75, 5.76, 31.0], [-3.47, 6.43, 30.32], [-5.14, 8.1, 28.56], [-5.79, 5.79, 26.72], [-3.52, 6.47, 26.4], [-1.81, 4.77, 50.85], [-2.48, 2.48, 50.53], [-4.11, 4.12, 48.64], [-1.81, 4.77, 46.9], [-2.48, 2.49, 46.22], [-1.81, 4.77, 44.41], [-2.48, 2.48, 43.73], [-4.12, 4.12, 41.96], [-1.82, 4.78, 40.2], [-2.48, 2.49, 39.52], [-1.81, 4.77, 37.7], [-2.48, 2.48, 37.03], [-4.12, 4.12, 35.26], [-1.82, 4.78, 33.5], [-2.48, 2.49, 32.82], [-1.81, 4.77, 31.0], [-2.48, 2.48, 30.31], [-4.14, 4.14, 28.59], [-1.84, 4.8, 26.72], [-2.46, 2.46, 26.45], [-0.82, 0.83, 50.85], [1.46, 1.49, 50.53], [-0.16, 3.13, 48.64], [-0.83, 0.83, 46.9], [1.46, 1.5, 46.22], [-0.82, 0.82, 44.41], [1.47, 1.49, 43.73], [-0.17, 3.14, 41.96], [-0.83, 0.83, 40.2], [1.46, 1.5, 39.52], [-0.82, 0.82, 37.7], [1.47, 1.49, 37.03], [-0.17, 3.14, 35.26], [-0.83, 0.83, 33.5], [1.46, 1.5, 32.82], [-0.82, 0.82, 31.0], [1.47, 1.49, 30.34], [-0.14, 3.1, 28.55], [-0.8, 0.81, 26.72], [1.44, 1.52, 26.0]], "largest_force_eV_per_A": 0.018}, "run_times": ["structure search with the learned potential PET-MAD and D3 (150 atoms): 172 s on 16 vCPUs (AMD EPYC).", "r²SCAN+rVV10 potentials and edges of a bulk crystal in our DFT code, 2 runs (2 to 5 atoms): 6 s each on 16 vCPUs (AMD EPYC, Intel Xeon).", "HSE06 band edges of a bulk crystal in our DFT code, 2 runs (2 to 5 atoms): 4 to 8 s each on 16 vCPUs (AMD EPYC).", "r²SCAN+rVV10 relaxation of a slab in our DFT code, 3 runs (60 to 150 atoms): 65 to 598 s each on 16 vCPUs (AMD EPYC, Intel Xeon).", "r²SCAN+rVV10 single point of a slab in our DFT code, 3 runs (60 to 150 atoms): 29 to 162 s each on 16 vCPUs (AMD EPYC, Intel Xeon)."]}